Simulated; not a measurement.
{"subject": "Diffusion of Mo's own atoms along the coincidence interface of Mo(110) with N-terminated WC-type TaN(0001)", "series": ["Solutes and the host's own atoms diffusing along the coincidence interface of Mo(110) with N-terminated WC-type TaN(0001), in which the moving element changes", "Diffusion of the host's own atoms along interfaces of Mo (bcc), in which the liner or cap changes"], "method": "Plane-wave PAW r²SCAN, at a cutoff of 510 eV, with no spin–orbit coupling, zero-point energy, tunnelling or entropy. The periodic cell has 187 sites and one defect, 7.7 Å from its images. Its size is fixed, as are the atoms at its second interface, 12.6 Å away through the Mo and 10.1 Å on the other side. The perfect crystal's cell has 128 sites, and meshes that are about as dense. A learned potential proposed the defect's forms and the hops between them, some of several atoms at once, from 4.5 Å into the Mo, where heights are negative, to 1.0 Å beyond the interface. An optimiser of ours then relaxed on r²SCAN's forces the forms that might be lowest, and the forms and saddles of the lowest routes, aiming at 0.03 eV/Å, on 3 k-points and with a Gaussian smearing of 0.25 eV. Those runs had no spin. Each relaxed hop was traced from end to end, in steps that move no atom by more than about 1 Å, so a short one may have no points but its ends and its top. No frequencies were calculated. Each energy is a single point on 24 k-points, with a search for lower electronic states, extrapolated from a smearing of 0.15 eV. There the program solves a few k-points and interpolates to the rest, and the search's trials take a coarser mesh. The other methods are such single points on r²SCAN's deciding structures, on 24 k-points, scaled to their own volume of Mo: PBEsol (480 eV, lengths × 0.9932) and RPBE (480 eV, lengths × 1.008). Lengths, charges and moments are r²SCAN's. A route is a chain of hops that carries the defect on without end, at least partly along the named direction, and its migration barrier is its highest point over that defect's lowest form. An activation energy adds the cost of forming that defect, with the host's atoms taken from or given to the perfect crystal.", "known_errors": "In random cases without a gap, a second search, twice as hard and on another potential, changed the easiest direction's value by 0.03 eV on average (2% of the mean value), and by over 0.1 eV in 4 of 32, and the other direction's by 0.02 eV on average (1% of the mean value), and by over 0.1 eV in 3 of 32. In tests, mostly of metals' grain boundaries, a new search in a cell of about twice the area changed the easiest direction's value by 0.15 eV on average (8% of the mean value), and by over 0.1 eV in 7 of 12, and the other direction's by 0.13 eV on average (6% of the mean value), and by over 0.1 eV in 3 of 11. One ordered boundary or interface at 0 K isn't a real one, which is more disordered and has many routes.", "lab_check": "This sort missed its lab check, of activation energies along wires' interfaces. Differences between liners or caps were off by 0.39 eV, or 128% of their measured size. Real liners and caps are often amorphous, and ours are crystals.", "clean_interface": {"method": "r²SCAN", "surface_cells_of_wire_and_partner": [15, 14], "angle_between_their_shortest_lattice_vectors_deg": 0.4, "wire_strain_percent": 0, "partner_principal_strains_percent": [1.4, -0.7], "wire_thickness_A": 12.6, "partner_thickness_A": 10.1, "wire_atoms_in_a_full_layer": 15, "wire_atoms_added_at_the_interface": -1, "wires_outer_layers": [{"atoms": 14, "spacing_from_the_partners_first_layer_A": 1.42}], "pairs_across_the_interface": {"Mo-N": {"shortest_A": 2.14, "within_2.7_A": {"pairs_per_nm2": 39.9, "mean_A": 2.22}}, "Mo-Ta": {"shortest_A": 2.81, "within_3.89_A": {"pairs_per_nm2": 13.3, "mean_A": 2.83}}}, "work_of_parting_one_layer_within_the_wire_J_m2": 5.94, "found_by": "learned potentials' searches over translations and the number of the wire's atoms, with the lowest forms relaxed in r²SCAN. The orientation and termination were chosen, and the interface was kept sharp."}, "doubts": ["Some of these results are doubtful; see the notes after them."], "in_the_perfect_crystal": [{"defect": "the Mo vacancy", "searched": {"PET-MAD": {"starts": 5, "forms": 1, "paths": 2}, "r²SCAN": {"forms": 1, "paths": 1}}, "forms": [{"form": "A", "emptiest_Mo_site_before_it_was_emptied": {"neighbours_A": {"Mo": [2.73, 2.73, 2.73, 2.73, 2.73, 2.73, 2.73, 2.73, 3.15, 3.15, 3.15, 3.15, 3.15, 3.15]}, "next_atom_beyond_those_A": 4.46, "Voronoi_volume_A3": 15.6}, "nearest_atom_to_that_site_now_A": 2.71, "over_the_lowest_form_eV": {"r²SCAN": 0.0}}], "formation_energy_eV": {"r²SCAN": 3.06, "PBEsol": 2.98, "RPBE": 2.76}, "main_hops": [{"hop": 1, "between_forms": ["A", "A"], "atoms_that_move_A": [["Mo", 2.7]], "Mo_at_the_top": {"neighbours_A": {"Mo": [2.65, 2.65, 2.66, 2.69, 2.69, 2.69]}, "next_atom_beyond_those_A": 3.26, "Voronoi_volume_A3": 19.3, "Bader_charge_e": 0.13}, "top_over_its_two_ends_eV": {"r²SCAN": [1.35, 1.35]}, "top_over_the_lowest_form_eV": {"r²SCAN": 1.35}}], "lowest_route_in_any_direction": {"hops_in_a_repeat": 1, "repeat_A": 2.74, "highest_hop": 1, "migration_barrier_eV": {"r²SCAN": 1.35, "PBEsol": 1.25, "RPBE": 1.19}}}, {"defect": "the Mo interstitial", "searched": {"PET-MAD": {"starts": 39, "forms": 3, "paths": 282}, "r²SCAN": {"forms": 3, "paths": 7, "further_tops_looked_at": 23}}, "forms": [{"form": "A", "Mo_atom_farthest_off_a_site": {"neighbours_A": {"Mo": [2.22, 2.28, 2.49, 2.63, 2.63, 2.77, 2.78]}, "next_atom_beyond_those_A": 3.04, "Voronoi_volume_A3": 13.9, "from_the_nearest_Mo_site_A": 1.11, "Bader_charge_e": -0.23}, "host_atoms_well_off_their_sites": 2, "over_the_lowest_form_eV": {"r²SCAN": 0.0}}, {"form": "B", "Mo_atom_farthest_off_a_site": {"neighbours_A": {"Mo": [2.22, 2.28, 2.49, 2.63, 2.63, 2.77, 2.77]}, "next_atom_beyond_those_A": 3.03, "Voronoi_volume_A3": 13.9, "from_the_nearest_Mo_site_A": 1.11, "Bader_charge_e": -0.23}, "host_atoms_well_off_their_sites": 2, "over_the_lowest_form_eV": {"r²SCAN": 0.0}}], "formation_energy_eV": {"r²SCAN": 7.97, "PBEsol": 7.82, "RPBE": 7.41}, "main_hops": [{"hop": 1, "between_forms": ["A", "B"], "atoms_that_move_A": [["Mo", 0.72]], "Mo_at_the_top": {"neighbours_A": {"Mo": [2.25, 2.25, 2.54, 2.54, 2.7, 2.7, 2.85, 2.86]}, "next_atom_beyond_those_A": 3.25, "Voronoi_volume_A3": 13.9, "Bader_charge_e": -0.25}, "top_over_its_two_ends_eV": {"r²SCAN": [0.07, 0.07]}, "top_over_the_lowest_form_eV": {"r²SCAN": 0.07}}], "lowest_route_in_any_direction": {"hops_in_a_repeat": 2, "repeat_A": 5.46, "highest_hop": 1, "migration_barrier_eV": {"r²SCAN": 0.07, "PBEsol": 0.05, "RPBE": 0.06}}}], "at_the_interface": [{"defect": "the Mo vacancy", "searched": {"PET-MAD": {"starts": 61, "forms": 36, "paths": 197}, "r²SCAN": {"forms": 13, "paths": 10, "further_tops_looked_at": 7}}, "forms": [{"form": "A", "emptiest_Mo_site_before_it_was_emptied": {"height_A": -0.72, "neighbours_A": {"N": [2.18, 2.18, 2.3]}, "next_atom_beyond_those_A": 2.63, "Voronoi_volume_A3": 14.0}, "nearest_atom_to_that_site_now_A": 2.26, "over_the_lowest_form_eV": {"r²SCAN": 0.0}}, {"form": "B", "emptiest_Mo_site_before_it_was_emptied": {"height_A": -0.71, "neighbours_A": {"N": [2.14, 2.23, 2.27]}, "next_atom_beyond_those_A": 2.61, "Voronoi_volume_A3": 13.9}, "nearest_atom_to_that_site_now_A": 2.18, "over_the_lowest_form_eV": {"r²SCAN": 0.03}}, {"form": "C", "emptiest_Mo_site_before_it_was_emptied": {"height_A": -0.71, "neighbours_A": {"N": [2.17, 2.21, 2.27]}, "next_atom_beyond_those_A": 2.64, "Voronoi_volume_A3": 13.9}, "nearest_atom_to_that_site_now_A": 2.21, "over_the_lowest_form_eV": {"r²SCAN": 0.07}}, {"form": "D", "emptiest_Mo_site_before_it_was_emptied": {"height_A": -0.7, "neighbours_A": {"N": [2.16, 2.23, 2.25]}, "next_atom_beyond_those_A": 2.67, "Voronoi_volume_A3": 13.8}, "nearest_atom_to_that_site_now_A": 2.19, "over_the_lowest_form_eV": {"r²SCAN": 0.19}}, {"form": "E", "emptiest_Mo_site_before_it_was_emptied": {"height_A": -0.73, "neighbours_A": {"N": [2.14, 2.22, 2.31]}, "next_atom_beyond_those_A": 2.62, "Voronoi_volume_A3": 13.7}, "nearest_atom_to_that_site_now_A": 2.18, "over_the_lowest_form_eV": {"r²SCAN": 0.31}}, {"form": "F", "emptiest_Mo_site_before_it_was_emptied": {"height_A": -0.73, "neighbours_A": {"N": [2.16, 2.22, 2.29]}, "next_atom_beyond_those_A": 2.63, "Voronoi_volume_A3": 13.5}, "nearest_atom_to_that_site_now_A": 2.2, "over_the_lowest_form_eV": {"r²SCAN": 0.39}}, {"form": "G", "emptiest_Mo_site_before_it_was_emptied": {"height_A": -0.72, "neighbours_A": {"N": [2.17, 2.23, 2.27]}, "next_atom_beyond_those_A": 2.65, "Voronoi_volume_A3": 13.5}, "nearest_atom_to_that_site_now_A": 2.22, "over_the_lowest_form_eV": {"r²SCAN": 0.46}}, {"form": "H", "emptiest_Mo_site_before_it_was_emptied": {"height_A": -0.7, "neighbours_A": {"N": [2.17, 2.23, 2.25]}, "next_atom_beyond_those_A": 2.71, "Voronoi_volume_A3": 13.7}, "nearest_atom_to_that_site_now_A": 2.22, "over_the_lowest_form_eV": {"r²SCAN": 0.57}}, {"form": "I", "emptiest_Mo_site_before_it_was_emptied": {"height_A": -0.7, "neighbours_A": {"N": [2.2, 2.21, 2.24]}, "next_atom_beyond_those_A": 2.72, "Voronoi_volume_A3": 13.5}, "nearest_atom_to_that_site_now_A": 2.28, "over_the_lowest_form_eV": {"r²SCAN": 0.58}}, {"form": "J", "emptiest_Mo_site_before_it_was_emptied": {"height_A": -2.97, "neighbours_A": {"Mo": [2.62, 2.69, 2.72, 2.73, 2.75, 2.75, 2.79, 2.82, 3.11, 3.15, 3.18, 3.19, 3.22]}, "next_atom_beyond_those_A": 3.59, "Voronoi_volume_A3": 15.9}, "nearest_atom_to_that_site_now_A": 2.46, "over_the_lowest_form_eV": {"r²SCAN": 0.91}}, {"form": "K", "emptiest_Mo_site_before_it_was_emptied": {"height_A": -2.92, "neighbours_A": {"Mo": [2.65, 2.72, 2.72, 2.73, 2.75, 2.77, 2.78, 2.78]}, "next_atom_beyond_those_A": 3.08, "Voronoi_volume_A3": 15.9}, "nearest_atom_to_that_site_now_A": 2.59, "over_the_lowest_form_eV": {"r²SCAN": 1.22}}, {"form": "L", "emptiest_Mo_site_before_it_was_emptied": {"height_A": -2.94, "neighbours_A": {"Mo": [2.7, 2.71, 2.72, 2.72, 2.75, 2.75, 2.75, 2.77, 3.08, 3.11, 3.12, 3.15, 3.21]}, "next_atom_beyond_those_A": 3.58, "Voronoi_volume_A3": 15.8}, "nearest_atom_to_that_site_now_A": 2.64, "over_the_lowest_form_eV": {"r²SCAN": 1.24}}], "formation_energy_eV": {"r²SCAN": 1.92, "PBEsol": 2.09, "RPBE": 1.64}, "main_hops": [{"hop": 1, "between_forms": ["A", "C"], "atoms_that_move_A": [["Mo", 2.99]], "Mo_at_the_top": {"height_A": -0.94, "neighbours_A": {"N": [2.0]}, "next_atom_beyond_those_A": 2.55, "Voronoi_volume_A3": 16.0, "Bader_charge_e": 0.57}, "top_over_its_two_ends_eV": {"r²SCAN": [1.15, 1.08]}, "top_over_the_lowest_form_eV": {"r²SCAN": 1.15}}, {"hop": 2, "between_forms": ["C", "D"], "atoms_that_move_A": [["Mo", 2.95]], "Mo_at_the_top": {"height_A": -0.95, "neighbours_A": {"N": [2.0]}, "next_atom_beyond_those_A": 2.55, "Voronoi_volume_A3": 16.1, "Bader_charge_e": 0.57}, "top_over_its_two_ends_eV": {"r²SCAN": [1.14, 1.03]}, "top_over_the_lowest_form_eV": {"r²SCAN": 1.21}}, {"hop": 3, "between_forms": ["A", "D"], "atoms_that_move_A": [["Mo", 2.86]], "Mo_at_the_top": {"height_A": -0.76, "neighbours_A": {"N": [2.01, 2.36, 2.69], "Mo": [2.56, 2.61]}, "next_atom_beyond_those_A": 2.76, "Voronoi_volume_A3": 16.2, "Bader_charge_e": 0.77, "moment_muB": 0.52}, "top_over_its_two_ends_eV": {"r²SCAN": [1.5, 1.31]}, "top_over_the_lowest_form_eV": {"r²SCAN": 1.5}}, {"hop": 4, "between_forms": ["I", "L"], "atoms_that_move_A": [["Mo", 2.64]], "Mo_at_the_top": {"height_A": -1.94, "neighbours_A": {"Mo": [2.52, 2.64, 2.66, 2.7, 2.82, 3.04, 3.13], "N": [2.79]}, "next_atom_beyond_those_A": 3.31, "Voronoi_volume_A3": 18.7, "Bader_charge_e": 0.2}, "top_over_its_two_ends_eV": {"r²SCAN": [1.49, 0.83]}, "top_over_the_lowest_form_eV": {"r²SCAN": 2.07}}, {"hop": 5, "between_forms": ["H", "L"], "atoms_that_move_A": [["Mo", 2.59]], "Mo_at_the_top": {"height_A": -1.91, "neighbours_A": {"Mo": [2.57, 2.6, 2.61, 2.72, 2.83], "N": [2.79]}, "next_atom_beyond_those_A": 3.18, "Voronoi_volume_A3": 19.0, "Bader_charge_e": 0.21}, "top_over_its_two_ends_eV": {"r²SCAN": [1.56, 0.89]}, "top_over_the_lowest_form_eV": {"r²SCAN": 2.13}}, {"hop": 6, "between_forms": ["J", "K"], "atoms_that_move_A": [["Mo", 2.71]], "Mo_at_the_top": {"height_A": -3.0, "neighbours_A": {"Mo": [2.62, 2.63, 2.68, 2.76, 2.8, 2.87, 2.89, 2.96, 3.13]}, "next_atom_beyond_those_A": 3.42, "Voronoi_volume_A3": 18.8, "Bader_charge_e": 0.08}, "top_over_its_two_ends_eV": {"r²SCAN": [1.3, 0.99]}, "top_over_the_lowest_form_eV": {"r²SCAN": 2.21}}, {"hop": 7, "between_forms": ["I", "K"], "atoms_that_move_A": [["Mo", 2.66]], "Mo_at_the_top": {"height_A": -1.85, "neighbours_A": {"Mo": [2.52, 2.62, 2.68, 2.7, 2.77, 2.99], "N": [2.72]}, "next_atom_beyond_those_A": 3.32, "Voronoi_volume_A3": 18.7, "Bader_charge_e": 0.22}, "top_over_its_two_ends_eV": {"r²SCAN": [1.76, 1.12]}, "top_over_the_lowest_form_eV": {"r²SCAN": 2.34}}], "lowest_route_along_[-111]": {"hops_in_a_repeat": 8, "repeat_A": {"[-111]": 13.64, "[1-12]": 7.72}, "highest_hop": 7, "migration_barrier_eV": {"r²SCAN": 2.34, "PBEsol": 2.17, "RPBE": 2.14}}, "lowest_route_along_[1-12]": {"hops_in_a_repeat": 3, "repeat_A": {"[-111]": 0.0, "[1-12]": 7.72}, "highest_hop": 3, "migration_barrier_eV": {"r²SCAN": 1.5, "PBEsol": 1.56, "RPBE": 1.42}}}, {"defect": "the Mo interstitial", "searched": {"PET-MAD": {"starts": 284, "forms": 22, "paths": 284}, "r²SCAN": {"forms": 6, "paths": 4, "further_tops_looked_at": 3}}, "forms": [{"form": "A", "Mo_atom_farthest_off_a_site": {"height_A": -0.85, "neighbours_A": {"N": [2.02]}, "next_atom_beyond_those_A": 2.66, "Voronoi_volume_A3": 13.8, "from_the_nearest_Mo_site_A": 1.45, "Bader_charge_e": 0.49}, "host_atoms_well_off_their_sites": 4, "over_the_lowest_form_eV": {"r²SCAN": 0.0}}, {"form": "B", "Mo_atom_farthest_off_a_site": {"height_A": -2.75, "neighbours_A": {"Mo": [2.23, 2.33, 2.53, 2.57, 2.72, 2.78, 2.82]}, "next_atom_beyond_those_A": 3.05, "Voronoi_volume_A3": 14.4, "from_the_nearest_Mo_site_A": 1.14, "Bader_charge_e": -0.22}, "host_atoms_well_off_their_sites": 2, "over_the_lowest_form_eV": {"r²SCAN": 3.59}}, {"form": "C", "Mo_atom_farthest_off_a_site": {"height_A": -2.79, "neighbours_A": {"Mo": [2.22, 2.31]}, "next_atom_beyond_those_A": 2.54, "Voronoi_volume_A3": 14.3, "from_the_nearest_Mo_site_A": 1.3, "Bader_charge_e": -0.22}, "host_atoms_well_off_their_sites": 3, "over_the_lowest_form_eV": {"r²SCAN": 3.63}}, {"form": "D", "Mo_atom_farthest_off_a_site": {"height_A": -3.01, "neighbours_A": {"Mo": [2.28, 2.32, 2.57, 2.62, 2.84, 2.85, 2.85, 2.86, 2.93]}, "next_atom_beyond_those_A": 3.24, "Voronoi_volume_A3": 14.6, "from_the_nearest_Mo_site_A": 1.36, "Bader_charge_e": -0.15}, "host_atoms_well_off_their_sites": 3, "over_the_lowest_form_eV": {"r²SCAN": 3.76}}, {"form": "E", "Mo_atom_farthest_off_a_site": {"height_A": -0.65, "neighbours_A": {"N": [2.13, 2.25, 2.52], "Mo": [2.34, 2.35, 2.43]}, "next_atom_beyond_those_A": 2.76, "Voronoi_volume_A3": 12.1, "from_the_nearest_Mo_site_A": 1.45, "Bader_charge_e": 0.55}, "host_atoms_well_off_their_sites": 2, "over_the_lowest_form_eV": {"r²SCAN": 3.87}}, {"form": "F", "Mo_atom_farthest_off_a_site": {"height_A": -3.0, "neighbours_A": {"Mo": [2.28, 2.3, 2.54, 2.64, 2.82, 2.85, 2.86, 2.87, 2.9]}, "next_atom_beyond_those_A": 3.25, "Voronoi_volume_A3": 14.5, "from_the_nearest_Mo_site_A": 1.25, "Bader_charge_e": -0.16}, "host_atoms_well_off_their_sites": 2, "over_the_lowest_form_eV": {"r²SCAN": 3.93}}], "formation_energy_eV": {"r²SCAN": 1.68, "PBEsol": 2.15, "RPBE": 1.67}, "main_hops": [{"hop": 1, "between_forms": ["A", "E"], "atoms_that_move_A": [["Mo", 2.18], ["Mo", 2.17], ["Mo", 1.9], ["Mo", 1.5], ["Mo", 1.47], ["Mo", 1.14], ["Mo", 0.9], ["Mo", 0.88]], "Mo_at_the_top": {"height_A": -0.68, "neighbours_A": {"N": [2.13, 2.19, 2.4], "Mo": [2.61, 2.64, 2.65]}, "next_atom_beyond_those_A": 2.86, "Voronoi_volume_A3": 13.6, "Bader_charge_e": 0.64}, "top": "Its higher end, as no barrier was found between the two.", "top_over_its_two_ends_eV": {"r²SCAN": [3.87, 0.0]}, "top_over_the_lowest_form_eV": {"r²SCAN": 3.87}}, {"hop": 2, "between_forms": ["E", "A"], "atoms_that_move_A": [["Mo", 2.46], ["Mo", 2.43], ["Mo", 2.36], ["Mo", 2.13], ["Mo", 2.08], ["Mo", 1.82], ["Mo", 1.56], ["Mo", 1.23], ["Mo", 0.9], ["Mo", 0.89], ["Mo", 0.84]], "Mo_at_the_top": {"height_A": -0.68, "neighbours_A": {"N": [2.1, 2.18]}, "next_atom_beyond_those_A": 2.44, "Voronoi_volume_A3": 13.1, "Bader_charge_e": 0.65}, "top_over_its_two_ends_eV": {"r²SCAN": [0.16, 4.04]}, "top_over_the_lowest_form_eV": {"r²SCAN": 4.04}}], "lowest_route_along_[-111]": {"hops_in_a_repeat": 2, "repeat_A": {"[-111]": 13.64, "[1-12]": 23.15}, "highest_hop": 2, "migration_barrier_eV": {"r²SCAN": 4.04, "PBEsol": 3.74, "RPBE": 3.69}}, "lowest_route_along_[1-12]": {"hops_in_a_repeat": 2, "repeat_A": {"[-111]": 13.64, "[1-12]": 23.15}, "highest_hop": 2, "migration_barrier_eV": {"r²SCAN": 4.04, "PBEsol": 3.74, "RPBE": 3.69}}}], "result": {"in the perfect crystal": {"carried_in_r²SCAN_by": "the Mo vacancy", "activation_energy_eV": {"r²SCAN": 4.41, "PBEsol": 4.23, "RPBE": 3.96}}, "along [-111]": {"carried_in_r²SCAN_by": "the Mo vacancy", "activation_energy_eV": {"r²SCAN": 4.25, "PBEsol": 4.25, "RPBE": 3.78}}, "along [1-12]": {"carried_in_r²SCAN_by": "the Mo vacancy", "activation_energy_eV": {"r²SCAN": 3.42, "PBEsol": 3.65, "RPBE": 3.05}}, "easiest_direction_less_the_perfect_crystal_eV": {"r²SCAN": -1.0, "PBEsol": -0.58, "RPBE": -0.9}, "agreement": "The methods agree on the sign. In r²SCAN, PBEsol and RPBE the activation energy is lower along the interface. They span 0.42 eV, or 42% of the largest.", "log10_rates": {"about": "The common logarithm of (kT/h) exp(−E/kT), per second, with that activation energy as E. The prefactor is assumed, and entropies and correlation are left out, so it may be off by a few powers of ten.", "at_100_C": {"easiest direction": {"r²SCAN": -33.3, "PBEsol": -36.4, "RPBE": -28.3, "spread": 8.1}, "perfect crystal": {"r²SCAN": -46.7, "PBEsol": -44.2, "RPBE": -40.6, "spread": 6.1}}, "at_400_C": {"easiest direction": {"r²SCAN": -12.5, "PBEsol": -14.2, "RPBE": -9.7, "spread": 4.5}, "perfect crystal": {"r²SCAN": -19.9, "PBEsol": -18.5, "RPBE": -16.5, "spread": 3.4}}}}, "structures": {"of": "the Mo vacancy, at the interface, relaxed in r²SCAN", "cell_A": [[0.0, 7.7175, 0.0], [-13.6428, 0.0, 0.0], [0.6107, 1.8029, 22.695]], "interface_at_z_A": 11.35, "symbols": "Ta Ta Ta Ta Ta Ta Ta Ta Ta Ta Ta Ta Ta Ta N N N N N N N N N N N N N N Mo Mo Mo Mo Mo Mo Mo Mo Mo Mo Mo Mo Mo Mo Mo N N N N N N N N N N N N N N Ta Ta Ta Ta Ta Ta Ta Ta Ta Ta Ta Ta Ta Ta N N N N N N N N N N N N N N Ta Ta Ta Ta Ta Ta Ta Ta Ta Ta Ta Ta Ta Ta N N N N N N N N N N N N N N Mo Mo Mo Mo Mo Mo Mo Mo Mo Mo Mo Mo Mo Mo Mo Mo Mo Mo Mo Mo Mo Mo Mo Mo Mo Mo Mo Mo Mo Mo Mo Mo Mo Mo Mo Mo Mo Mo Mo Mo Mo Mo Mo Mo Mo Mo Mo Mo Mo Mo Mo Mo Mo Mo Mo Mo Mo Mo Mo Mo Mo Mo Mo Mo Mo Mo Mo Mo Mo Mo Mo Mo Mo", "lowest_form_A": [[10.18, -2.98, 19.2], [7.3, -2.43, 19.22], [4.36, -1.84, 19.28], [1.38, -1.24, 19.28], [12.1, -0.73, 19.21], [9.22, -0.23, 19.19], [6.33, 0.34, 19.23], [3.37, 0.92, 19.3], [14.04, 1.52, 19.24], [11.14, -5.72, 19.2], [8.26, -5.19, 19.2], [5.35, -4.61, 19.26], [2.38, -4.01, 19.32], [13.06, -3.46, 19.22], [10.5, -1.34, 20.61], [7.66, -0.77, 20.51], [4.77, -0.21, 20.51], [1.61, 0.48, 20.64], [12.4, 0.93, 20.63], [9.55, 1.38, 20.6], [6.69, -5.72, 20.5], [3.77, -5.15, 20.58], [0.64, -4.49, 20.63], [11.44, -4.07, 20.61], [8.6, -3.58, 20.58], [5.73, -2.95, 20.52], [2.65, -2.31, 20.7], [13.34, -1.78, 20.62], [2.84, -5.92, 22.24], [1.86, -3.54, 22.28], [1.14, -0.99, 22.14], [5.51, -5.69, 22.22], [4.52, -3.18, 22.16], [3.78, -0.6, 22.22], [8.24, -5.53, 22.07], [7.29, -3.04, 22.18], [6.44, -0.48, 22.2], [11.09, -5.78, 22.06], [10.14, -3.08, 22.05], [9.21, -0.42, 22.05], [13.85, 1.66, 22.1], [12.91, -3.39, 22.07], [12.03, -0.74, 22.06], [10.52, -1.36, 12.02], [7.55, -0.69, 12.03], [4.64, -0.12, 12.08], [1.75, 0.38, 12.07], [12.5, 0.84, 12.06], [9.6, -6.34, 12.06], [6.5, -5.67, 12.1], [3.67, -5.09, 12.08], [0.79, -4.62, 12.07], [11.51, -4.14, 12.03], [8.55, -3.43, 12.05], [5.61, -2.87, 12.06], [2.72, -2.35, 12.07], [13.46, -1.89, 12.06], [10.17, -2.98, 13.42], [7.26, -2.38, 13.44], [4.33, -1.81, 13.48], [1.42, -1.29, 13.48], [12.14, -0.78, 13.45], [9.22, -0.2, 13.44], [6.26, 0.4, 13.47], [3.35, 0.94, 13.49], [0.44, -6.27, 13.48], [11.16, -5.76, 13.44], [8.22, -5.15, 13.32], [5.3, -4.57, 13.47], [2.38, -4.03, 13.49], [13.11, -3.53, 13.46], [10.51, -1.31, 14.88], [7.58, -0.74, 14.9], [4.65, -0.17, 14.93], [1.74, 0.37, 14.93], [12.46, 0.89, 14.9], [9.53, -6.26, 14.86], [6.6, -5.69, 14.9], [3.68, -5.13, 14.94], [0.77, -4.6, 14.92], [11.49, -4.07, 14.89], [8.56, -3.51, 14.86], [5.63, -2.93, 14.92], [2.71, -2.38, 14.94], [13.44, -1.86, 14.91], [10.18, -2.96, 16.31], [7.26, -2.4, 16.33], [4.33, -1.84, 16.38], [1.41, -1.28, 16.38], [12.13, -0.75, 16.33], [9.21, -0.2, 16.31], [6.28, 0.36, 16.34], [3.36, 0.92, 16.39], [0.44, -6.25, 16.36], [11.16, -5.72, 16.32], [8.23, -5.16, 16.3], [5.31, -4.6, 16.36], [2.38, -4.04, 16.39], [13.1, -3.5, 16.35], [10.51, -1.31, 17.75], [7.6, -0.76, 17.76], [4.66, -0.19, 17.8], [1.73, 0.38, 17.82], [12.45, 0.92, 17.77], [9.54, -6.28, 17.74], [6.62, -5.71, 17.76], [3.68, -5.14, 17.83], [0.76, -4.58, 17.81], [11.48, -4.06, 17.76], [8.57, -3.52, 17.75], [5.64, -2.95, 17.79], [2.7, -2.38, 17.84], [13.42, -1.83, 17.79], [1.23, -1.25, 1.74], [0.32, -6.4, 1.76], [13.08, -3.81, 1.69], [3.97, -1.14, 1.74], [3.06, -6.33, 1.77], [2.15, -3.79, 1.75], [6.73, -1.09, 1.63], [5.79, -6.24, 1.63], [4.86, -3.69, 1.66], [9.46, -1.11, 1.6], [8.55, -6.24, 1.62], [7.64, -3.66, 1.61], [12.18, -1.21, 1.65], [11.27, -6.32, 1.64], [10.37, -3.71, 1.62], [0.33, -2.45, 3.95], [13.06, 0.14, 3.94], [12.14, -4.99, 3.92], [3.08, -2.46, 3.96], [2.16, 0.11, 3.97], [1.24, -5.03, 3.97], [5.81, -2.42, 3.9], [4.91, 0.14, 3.94], [4.0, -5.03, 3.94], [8.54, -2.4, 3.88], [7.62, 0.18, 3.88], [6.72, -4.97, 3.89], [11.24, -2.41, 3.89], [10.34, 0.17, 3.89], [9.44, -4.97, 3.87], [13.05, -3.69, 6.17], [12.16, -1.12, 6.14], [11.24, -6.25, 6.14], [2.16, -3.74, 6.17], [1.24, -1.15, 6.18], [0.33, -6.28, 6.18], [4.91, -3.75, 6.15], [3.99, -1.18, 6.15], [3.07, -6.32, 6.16], [7.62, -3.73, 6.09], [6.72, -1.16, 6.11], [5.83, -6.32, 6.14], [10.33, -3.7, 6.14], [9.43, -1.12, 6.1], [8.53, -6.27, 6.12], [12.16, -4.9, 8.41], [11.26, -2.31, 8.39], [10.37, 0.26, 8.33], [1.28, -5.03, 8.42], [0.37, -2.42, 8.42], [13.09, 0.21, 8.42], [4.0, -5.12, 8.35], [3.1, -2.54, 8.38], [2.2, 0.07, 8.4], [6.72, -5.08, 8.43], [5.82, -2.55, 8.35], [4.88, 0.02, 8.35], [9.4, -4.95, 8.42], [8.55, -2.42, 8.3], [7.59, 0.07, 8.39], [1.44, -1.27, 10.64], [12.18, -0.94, 10.61], [9.32, -0.22, 10.64], [6.3, 0.48, 10.66], [3.36, -6.7, 10.65], [0.48, -6.3, 10.64], [11.23, -5.91, 10.63], [5.29, -4.47, 10.65], [2.41, -3.98, 10.65], [13.16, -3.61, 10.63], [10.23, -3.2, 10.59], [7.33, -2.33, 10.64], [4.34, -1.7, 10.65]], "top_of_the_easiest_route_A": [[10.18, -2.98, 19.2], [7.3, -2.43, 19.22], [4.36, -1.84, 19.28], [1.38, -1.24, 19.28], [12.1, -0.73, 19.21], [9.22, -0.23, 19.19], [6.33, 0.34, 19.23], [3.37, 0.92, 19.3], [14.04, 1.52, 19.24], [11.14, -5.72, 19.2], [8.26, -5.19, 19.2], [5.35, -4.61, 19.26], [2.38, -4.01, 19.32], [13.06, -3.46, 19.22], [10.5, -1.34, 20.61], [7.66, -0.77, 20.51], [4.77, -0.21, 20.51], [1.61, 0.48, 20.64], [12.4, 0.93, 20.63], [9.55, 1.38, 20.6], [6.69, -5.72, 20.5], [3.77, -5.15, 20.58], [0.64, -4.49, 20.63], [11.44, -4.07, 20.61], [8.6, -3.58, 20.58], [5.73, -2.95, 20.52], [2.65, -2.31, 20.7], [13.34, -1.78, 20.62], [2.84, -5.92, 22.24], [1.86, -3.54, 22.28], [1.14, -0.99, 22.14], [5.51, -5.69, 22.22], [4.52, -3.18, 22.16], [3.78, -0.6, 22.22], [8.24, -5.53, 22.07], [7.29, -3.04, 22.18], [6.44, -0.48, 22.2], [11.09, -5.78, 22.06], [10.14, -3.08, 22.05], [9.21, -0.42, 22.05], [13.85, 1.66, 22.1], [12.91, -3.39, 22.07], [12.03, -0.74, 22.06], [10.58, -1.38, 12.06], [7.61, -0.72, 12.03], [4.54, -0.14, 12.14], [1.74, 0.38, 12.09], [12.5, 0.83, 12.06], [9.57, -6.38, 12.02], [6.48, -5.58, 12.12], [3.66, -5.08, 12.08], [0.78, -4.62, 12.08], [11.52, -4.16, 12.03], [8.56, -3.45, 12.06], [5.59, -2.86, 12.05], [2.7, -2.35, 12.1], [13.47, -1.9, 12.07], [10.18, -2.99, 13.43], [7.27, -2.38, 13.43], [4.31, -1.8, 13.49], [1.4, -1.29, 13.5], [12.15, -0.79, 13.46], [9.22, -0.22, 13.43], [6.25, 0.38, 13.38], [3.34, 0.94, 13.5], [0.44, -6.27, 13.48], [11.16, -5.77, 13.43], [8.23, -5.15, 13.34], [5.29, -4.55, 13.48], [2.38, -4.03, 13.5], [13.11, -3.54, 13.47], [10.51, -1.32, 14.88], [7.58, -0.74, 14.88], [4.65, -0.17, 14.93], [1.73, 0.37, 14.94], [12.46, 0.89, 14.9], [9.53, -6.28, 14.86], [6.6, -5.7, 14.88], [3.68, -5.13, 14.94], [0.77, -4.6, 14.93], [11.48, -4.08, 14.89], [8.56, -3.52, 14.86], [5.63, -2.93, 14.92], [2.71, -2.38, 14.95], [13.44, -1.86, 14.92], [10.18, -2.97, 16.31], [7.26, -2.4, 16.32], [4.33, -1.84, 16.38], [1.41, -1.29, 16.38], [12.13, -0.75, 16.34], [9.2, -0.21, 16.31], [6.28, 0.36, 16.32], [3.36, 0.92, 16.39], [0.44, -6.25, 16.37], [11.15, -5.72, 16.32], [8.23, -5.17, 16.29], [5.31, -4.6, 16.36], [2.38, -4.04, 16.4], [13.1, -3.5, 16.35], [10.51, -1.32, 17.75], [7.6, -0.76, 17.75], [4.66, -0.19, 17.8], [1.73, 0.38, 17.82], [12.45, 0.91, 17.77], [9.54, -6.28, 17.74], [6.62, -5.72, 17.76], [3.68, -5.14, 17.83], [0.76, -4.58, 17.81], [11.48, -4.06, 17.76], [8.57, -3.53, 17.75], [5.64, -2.95, 17.79], [2.7, -2.38, 17.84], [13.42, -1.83, 17.79], [1.23, -1.25, 1.74], [0.33, -6.4, 1.76], [13.09, -3.81, 1.69], [3.97, -1.14, 1.74], [3.06, -6.32, 1.77], [2.15, -3.79, 1.75], [6.73, -1.08, 1.63], [5.79, -6.23, 1.63], [4.86, -3.69, 1.66], [9.46, -1.1, 1.61], [8.55, -6.23, 1.61], [7.64, -3.66, 1.61], [12.19, -1.21, 1.65], [11.27, -6.31, 1.64], [10.37, -3.7, 1.62], [0.34, -2.44, 3.95], [13.07, 0.15, 3.94], [12.16, -4.98, 3.92], [3.09, -2.44, 3.96], [2.17, 0.12, 3.99], [1.25, -5.02, 3.98], [5.82, -2.41, 3.9], [4.91, 0.15, 3.94], [4.0, -5.02, 3.95], [8.54, -2.39, 3.87], [7.62, 0.2, 3.88], [6.72, -4.97, 3.88], [11.26, -2.41, 3.89], [10.35, 0.18, 3.88], [9.44, -4.96, 3.87], [13.06, -3.68, 6.17], [12.17, -1.11, 6.14], [11.25, -6.24, 6.14], [2.17, -3.72, 6.18], [1.26, -1.14, 6.18], [0.34, -6.27, 6.18], [4.91, -3.74, 6.15], [4.01, -1.16, 6.18], [3.1, -6.31, 6.19], [7.62, -3.71, 6.09], [6.72, -1.15, 6.1], [5.81, -6.3, 6.15], [10.35, -3.69, 6.14], [9.46, -1.12, 6.08], [8.53, -6.26, 6.09], [12.17, -4.89, 8.41], [11.25, -2.31, 8.41], [10.37, 0.28, 8.32], [1.28, -5.01, 8.42], [0.37, -2.4, 8.43], [13.11, 0.21, 8.42], [4.0, -5.08, 8.38], [3.11, -2.51, 8.4], [2.22, 0.08, 8.42], [6.77, -5.01, 8.39], [5.82, -2.51, 8.38], [4.98, 0.07, 8.49], [9.4, -4.94, 8.43], [8.56, -2.41, 8.28], [7.6, 0.06, 8.28], [1.44, -1.27, 10.66], [12.21, -0.93, 10.63], [9.39, -0.44, 10.59], [7.3, 1.12, 10.59], [3.36, -6.68, 10.66], [0.48, -6.3, 10.64], [11.26, -5.93, 10.61], [5.27, -4.46, 10.64], [2.39, -3.95, 10.65], [13.15, -3.61, 10.64], [10.21, -3.28, 10.59], [7.39, -2.32, 10.64], [4.32, -1.69, 10.67]]}, "notes_on_the_results": {"doubts": ["For the Mo interstitial, at the interface: its highest hop along [-111] moves 11 atoms at once, by 18.7 Å in all, in a cell only 7.7 Å wide, so its barrier may depend on that width.", "For the Mo interstitial, at the interface: its highest hop along [1-12] moves 11 atoms at once, by 18.7 Å in all, in a cell only 7.7 Å wide, so its barrier may depend on that width."]}, "run_times": ["search for forms and paths on the learned potential PET-MAD, 2 runs (186 to 188 atoms): 1,845 to 5,913 s each on 16 vCPUs (AMD EPYC).", "r²SCAN relaxations of forms, paths and saddles in the DFT code, 37 runs (127 to 186 atoms): 148 to 6,823 s each on 8 vCPUs (AMD EPYC, AMD EPYC 9755, Intel Xeon).", "r²SCAN relaxations of forms, paths and saddles in the DFT code, in which at least one calculation stopped for want of memory, 14 runs: 553 to 3,922 s each on 8 vCPUs (AMD EPYC, AMD EPYC 9755, Intel Xeon).", "r²SCAN relaxations of forms, paths and saddles in the DFT code, 27 runs (129 to 188 atoms): 447 to 12,954 s each on 16 vCPUs (AMD EPYC, AMD EPYC 9755, Intel Xeon, Intel Xeon 6975P-C, Intel Xeon Platinum 8488C).", "search for forms and paths on the learned potential PET-MAD, 29 runs (127 to 188 atoms): 3 to 3,911 s each on 8 vCPUs (AMD EPYC, Intel Xeon).", "r²SCAN single point, with a search for lower electronic states, in the DFT code, 22 runs (127 to 187 atoms): 39 to 80 s each on one H200.", "PBEsol stresses of the perfect crystal, for its lattice, in the DFT code (1 atoms): 5 s on 16 vCPUs (AMD EPYC).", "PBEsol single point, with a search for lower electronic states, in the DFT code, 7 runs (127 to 187 atoms): 27 to 33 s each on one H200.", "RPBE stresses of the perfect crystal, for its lattice, in the DFT code (1 atoms): 4 s on 16 vCPUs (AMD EPYC).", "RPBE single point, with a search for lower electronic states, in the DFT code, 7 runs (127 to 187 atoms): 24 to 35 s each on one H200.", "r²SCAN single point, with a search for lower electronic states, in the DFT code, 9 runs (128 to 188 atoms): 387 to 3,904 s each on 16 vCPUs (AMD EPYC, AMD EPYC 9755, Intel Xeon).", "PBEsol single point, with a search for lower electronic states, in the DFT code, 5 runs (129 to 188 atoms): 28 to 40 s each on one H100.", "RPBE single point, with a search for lower electronic states, in the DFT code, 5 runs (129 to 188 atoms): 20 to 41 s each on one H100.", "r²SCAN single point, with a search for lower electronic states, in the DFT code, 3 runs (129 atoms): 36 to 38 s each on one H100.", "PBEsol single point, with a search for lower electronic states, in the DFT code (128 atoms): 217 s on 16 vCPUs (AMD EPYC).", "RPBE single point, with a search for lower electronic states, in the DFT code (128 atoms): 160 s on 16 vCPUs (AMD EPYC)."]}